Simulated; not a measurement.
{"material": "P6₂22 TaGe₂(0001) on Fm-3m CdF₂(111)", "family": "metals on semiconductors and insulators", "design": {"substrate": "CdF2", "film": "TaGe2", "fit": 1}, "method": "One abrupt interface between two stoichiometric slabs in vacuum, at 0 K, with the film strained to the substrate. Indices are on the axes of each space group's standard setting. Each crystal was relaxed beforehand in r²SCAN+rVV10 in VASP. The learned potential PET-MAD ranked its faces and endings, and with D3 chose the arrangement, and but for magnetic metals and some other magnets set the film's thinning and inner displacements and each slab's far face, which DFT holds as they are. r²SCAN+rVV10 in our DFT code (PAW, 480 eV, dipole correction) relaxed up to 6 Å on each side of the interface, and the same atoms of each slab alone, for up to three pairs of endings. The values are those of the pair with the highest work of separation less the cost of its two cuts, which is the potential's less what the bare slabs gain in DFT. Band edges are those of the unstrained bulk crystals in HSE06, plus any spin–orbit shift from r²SCAN in VASP, lined up by the atoms' potentials in each slab's middle, and followed to the interface along any field there.", "check_against_measurements": {"summary": "The barriers were compared with published measurements on 249 pairs, whatever face was measured and with a pair's two barriers related by its measured gap, and were 0.45 eV off for electrons and 0.53 for holes (root mean square), with the largest misses on wide gaps. Their differences between two substrates under one metal beat predicting none, though for electrons only narrowly without the gaps of over 5 eV, but those between two metals on one substrate didn't: they were 0.44 eV off against 0.38, though 70% of those measured at 0.2 eV or more had the right sign. The works were compared with those of 62 pairs, mostly from liquid drops on ceramics or glass and then raised by 28% (the median by which the solid metals' calculated surface energies exceed their liquids' measured surface tensions), and were 0.76 J/m² too high on average, most of all on nitrides, SiC and diamond, and their differences were worse than predicting none (1.04 against 0.54 J/m²). The dipole is unchecked. Where two metals' barriers were calculated to differ by 0.65 eV or more, the measured difference was typically a third of that, so a ranking of metals is the calculation's, and may not hold in real contacts. The 25 electron barriers that were calculated at 0.6 eV or less, with 1.5 eV or more for holes, were 0.5 eV too low on average. About a fifth of the library was added after this comparison: most of its magnets, ordered alloys and semimetals, every crystal of over 24 atoms, and those with Pr, Nd or a noble gas. Eleven electron barriers with those metals, seven of them Cr's, were then 0.77 eV off, or 0.43 without Cr on BN, which was 2.2 eV too low. Three more were stopped unfinished.", "properties": {"electron barrier": {"bar": "missed, with an error in a change of substrate of 0.63 eV, against a bar of 0.40 and 1.31 for predicting no change", "least_change_taken_as_resolved": "0.65 eV"}, "hole barrier": {"bar": "missed, with an error in a change of substrate of 0.80 eV, against a bar of 0.40 and 1.71 for predicting no change", "least_change_taken_as_resolved": "0.8 eV"}}, "failed": {"a barrier's change between two metals on one substrate": "an error of 0.44 eV, against a bar of 0.40 and 0.38 for predicting no change", "work of separation": "an error in a change of 1.04 J/m², against a bar of 0.45 and 0.54 for predicting no change"}}, "known_limit": "Against measurements of liquid metals on crystals with a gap, this method's works of separation did worse than predicting no change. They are those of ideal, clean faces, and can be many times the measured ones, above all on diamond, SiC and nitrides. Our DFT code often warns that a k-mesh, which is shifted off Γ, lacks the crystal's symmetry. For 107 bulk crystals with that warning, the HSE06 gaps were within 0.1 eV of VASP's. Its effect on the slabs is untested.", "warnings": ["Nothing tests how far the two crystals would react in time, or whether this interface could be grown. Other faces, endings or oxygen contents can give very different values."], "caution": "Some of these results are doubtful; see the notes after them.", "substrate": {"formula": "CdF2", "space_group": "Fm-3m", "lattice_lengths_A": [5.378, 5.378, 5.378], "face": "(111)", "cells_in_the_ending": 1, "outer_planes_before_relaxing": "F, Cd at 0.8 Å, F at 1.6 Å", "on_the_relaxed_bare_face": "each element's outermost atom lies at a depth of 0.0 Å for F and 0.8 Å for Cd", "hse06_gap_eV": 5.22, "r2scan_rvv10_gap_without_spin_orbit_coupling_eV": 3.74, "spin_orbit_coupling_included": true, "bare_ionisation_energy_eV": 9.6, "bare_electron_affinity_eV": 4.38}, "film": {"formula": "TaGe2", "space_group": "P6_222", "lattice_lengths_A": [4.948, 4.948, 6.731], "face": "(0001)", "cells_in_the_ending": 1, "outer_planes_before_relaxing": "TaGe₂, TaGe₂ at 2.2 Å", "on_the_relaxed_bare_face": "each element's outermost atom lies at a depth of 0.0 Å for Ge and 0.6 Å for Ta", "note": "The lattice lengths are the unstrained crystal's, and the bare levels the strained film's.", "bare_work_function_eV": 4.57}, "fit": "4 cells of TaGe₂(0001) on 7 of CdF₂(111), with [11-20] along [2-31], in 87.7 Å² and 198 atoms; the film is strained by +1.7% and +1.7% in the plane and −0.6% along its normal", "values": {"electron_barrier_eV": 0.24, "hole_barrier_eV": 4.98, "work_of_separation_J_per_m2": 1.14, "shortest_distance_across_A": 1.99, "interface_dipole_eV": -0.05}, "standard_errors": {"electron_barrier_eV": 0.2, "hole_barrier_eV": 0.2, "interface_dipole_eV": 0.2}, "definitions": {"electron_barrier_eV": "The substrate's conduction edge less the Fermi level.", "hole_barrier_eV": "The Fermi level less the substrate's valence edge.", "work_of_separation_J_per_m2": "The energy to part the interface into two relaxed slabs, with the film still strained.", "shortest_distance_across_A": "The shortest distance between an atom of the substrate and one of the film.", "interface_dipole_eV": "How far joining raises the film's levels against the substrate's, from where a common vacuum level puts them.", "standard_errors": "Rough allowances for tied endings, a field in a slab, charge in r²SCAN's bands or a semimetal's gap on the k-mesh. They aren't statistical, and leave out the method's own error."}, "search": ["the learned potential PET-MAD, with D3's dispersion, relaxed 32 placings, and has a work of separation of 1.56 J/m² for this one", "CdF₂ ends, before relaxing and in one cell of its face, in F, Cd at 0.8 Å, F at 1.6 Å", "TaGe₂ ends, before relaxing and in one cell of its face, in TaGe₂, TaGe₂ at 2.2 Å", "TaGe₂ is chiral, and the search may have laid it in either hand"], "other_endings": [], "bonding": "shortest distance across 1.99 Å (Ta–F, the film's atom first); contacts within 1.17 times their covalent radii and 0.7 Å of both atoms' shortest: Ta–F 4.6 per nm² at 1.99–2.08 Å, Ge–Cd 3.4 per nm² at 2.71–2.96 Å", "structure": {"cell_A": [[-1.902, 9.881, 0.0], [-7.606, -6.587, 0.0], [0.0, 0.0, 44.8]], "symbols": "F Cd F F Cd F F Cd F F Cd F F Cd F F Cd F F Cd F F Cd F F Cd F F Cd F F Cd F F Cd F F Cd F F Cd F F Cd F F Cd F F Cd F F Cd F F Cd F F Cd F F Cd F F Cd F F Cd F F Cd F F Cd F F Cd F F Cd F F Cd F F Cd F F Cd F F Cd F F Cd F F Cd F F Cd F F Cd F F Cd F F Cd F F Cd F F Cd F F Cd F F Cd F F Cd F Ta Ge Ge Ta Ge Ge Ta Ge Ge Ta Ge Ge Ta Ge Ge Ta Ge Ge Ta Ge Ge Ta Ge Ge Ta Ge Ge Ta Ge Ge Ta Ge Ge Ta Ge Ge Ta Ge Ge Ta Ge Ge Ta Ge Ge Ta Ge Ge Ta Ge Ge Ta Ge Ge Ta Ge Ge Ta Ge Ge Ta Ge Ge Ta Ge Ge Ta Ge Ge Ta Ge Ge", "substrate_atoms": 126, "positions_from_the_learned_potential_A": [[-7.6, 0.0, 6.93], [-3.8, -2.19, 7.71], [-5.7, -1.1, 8.51], [-3.8, -2.19, 10.05], [-5.7, -1.1, 10.81], [-7.61, -0.0, 11.6], [-5.7, -1.1, 13.13], [-7.61, -0.0, 13.91], [-3.8, -2.2, 14.69], [-7.61, -0.0, 16.24], [-3.8, -2.2, 17.02], [-5.7, -1.1, 17.79], [-3.78, -2.16, 19.36], [-5.66, -1.08, 20.06], [-7.54, -0.01, 20.93], [-5.5, -0.97, 22.95], [-5.77, -3.19, 23.27], [-2.62, -1.49, 24.75], [-7.6, -6.58, 6.93], [-5.7, 1.1, 7.71], [-7.6, 2.2, 8.51], [-5.7, 1.1, 10.05], [-7.61, 2.2, 10.81], [-1.9, 9.88, 11.6], [-7.61, 2.2, 13.13], [-7.61, -6.59, 13.91], [-5.7, 1.1, 14.69], [-7.61, -6.59, 16.24], [-5.7, 1.1, 17.02], [-7.61, 2.2, 17.79], [-5.73, 1.11, 19.38], [-7.55, 2.25, 20.09], [-9.43, 3.22, 20.89], [-7.45, 2.35, 22.72], [-7.78, -0.09, 23.07], [-6.88, 0.55, 24.91], [-5.7, 3.3, 6.93], [-1.9, 1.1, 7.71], [-3.8, 2.2, 8.51], [-1.9, 1.1, 10.05], [-3.8, 2.2, 10.81], [-5.71, 3.29, 11.6], [-3.8, 2.2, 13.13], [-5.7, 3.29, 13.91], [-1.9, 1.1, 14.69], [-5.7, 3.29, 16.24], [-1.9, 1.1, 17.02], [-3.8, 2.2, 17.79], [-1.92, 1.07, 19.4], [-3.87, 2.22, 20.08], [-5.7, 3.39, 20.95], [-3.99, 2.26, 22.77], [-3.63, 0.1, 23.25], [-1.74, 1.1, 23.89], [-5.7, -3.29, 6.93], [-3.8, 4.39, 7.71], [-5.7, 5.49, 8.51], [-3.8, 4.39, 10.05], [-5.7, 5.49, 10.81], [-5.71, -3.29, 11.6], [-5.7, 5.49, 13.13], [-5.7, -3.29, 13.91], [-3.8, 4.39, 14.69], [-5.7, -3.29, 16.24], [-3.8, 4.39, 17.02], [-5.7, 5.49, 17.79], [-3.78, 4.39, 19.36], [-5.7, 5.48, 20.04], [-5.48, -3.17, 21.08], [-5.67, 5.58, 23.29], [-5.71, 3.27, 23.85], [-3.23, 3.9, 24.78], [-1.9, 3.3, 6.93], [-7.6, 4.39, 7.71], [-7.6, -4.39, 8.51], [-7.61, 4.39, 10.05], [-7.61, -4.39, 10.81], [-1.9, 3.29, 11.6], [-7.61, -4.39, 13.13], [-1.9, 3.29, 13.91], [-7.61, 4.39, 14.69], [-1.9, 3.29, 16.24], [-7.61, 4.39, 17.02], [-7.61, -4.39, 17.79], [-7.62, 4.46, 19.4], [-7.63, -4.43, 20.06], [-1.96, 3.2, 20.91], [-7.45, -4.46, 22.34], [-9.48, 3.26, 23.15], [-6.29, -4.82, 24.75], [-3.8, 6.59, 6.93], [-7.6, -2.19, 7.71], [-1.9, 5.49, 8.51], [-7.61, -2.19, 10.05], [-1.9, 5.49, 10.81], [-3.8, 6.59, 11.6], [-1.9, 5.49, 13.13], [-3.8, 6.59, 13.91], [-7.61, -2.2, 14.69], [-3.8, 6.59, 16.24], [-7.61, -2.2, 17.02], [-1.9, 5.49, 17.79], [-7.58, -2.22, 19.48], [-1.93, 5.46, 20.06], [-3.93, 6.52, 20.96], [-2.1, 5.37, 22.44], [-1.83, 3.19, 23.12], [-7.7, -2.21, 23.85], [-3.8, 0.0, 6.93], [-1.9, 7.69, 7.71], [-1.9, -1.1, 8.51], [-1.9, 7.69, 10.05], [-1.9, -1.1, 10.81], [-3.8, -0.0, 11.6], [-1.9, -1.1, 13.13], [-3.8, 0.0, 13.91], [-1.9, 7.69, 14.69], [-3.8, 0.0, 16.24], [-1.9, 7.69, 17.02], [-1.9, -1.1, 17.79], [-1.89, 7.63, 19.44], [-1.9, -1.11, 20.04], [-3.9, 0.09, 20.98], [-1.95, -1.09, 22.31], [-3.78, 6.7, 23.21], [-1.92, 7.69, 23.8], [-4.78, -0.46, 37.62], [-6.76, 1.67, 37.86], [-4.71, 7.3, 37.87], [-5.26, 2.02, 35.61], [-6.25, -0.75, 35.55], [-3.32, -0.16, 35.56], [-7.16, 0.37, 33.37], [-5.28, -1.83, 33.37], [-4.29, 0.92, 33.37], [-4.77, -0.45, 31.14], [-6.68, 1.75, 31.11], [-4.76, 7.24, 31.14], [-5.27, 2.02, 28.84], [-6.15, -0.81, 28.91], [-3.38, -0.12, 28.87], [-7.16, 0.34, 26.86], [-5.27, -1.88, 26.62], [-4.21, 0.9, 26.57], [-1.93, 7.77, 37.62], [-2.0, 0.02, 37.86], [-7.57, -0.94, 37.87], [-0.5, 0.37, 35.61], [-3.39, 7.48, 35.55], [-8.07, 1.49, 35.56], [-2.4, -1.27, 33.37], [-2.42, 6.41, 33.37], [-9.04, 2.57, 33.37], [-1.93, 7.79, 31.15], [-1.96, 0.1, 31.14], [-7.61, -0.99, 31.15], [-0.5, 0.37, 28.98], [-3.32, 7.45, 28.9], [-8.17, 1.56, 28.9], [-2.41, -1.31, 26.78], [-2.33, 6.45, 26.66], [-9.14, 2.56, 26.63], [-0.98, 2.83, 37.62], [-2.95, 4.96, 37.86], [-8.52, 4.0, 37.87], [-1.45, 5.31, 35.61], [-2.44, 2.54, 35.55], [-7.12, -3.45, 35.56], [-3.35, 3.67, 33.37], [-1.47, 1.47, 33.37], [-8.09, -2.37, 33.37], [-0.99, 2.84, 31.16], [-2.91, 5.03, 31.15], [-8.55, 3.94, 31.15], [-1.46, 5.32, 28.99], [-2.36, 2.52, 28.92], [-7.19, -3.42, 28.93], [-3.29, 3.72, 26.81], [-1.45, 1.51, 26.69], [-8.08, -2.36, 26.69], [-5.73, 4.48, 37.62], [-5.81, -3.27, 37.86], [-3.76, 2.36, 37.87], [-4.3, -2.92, 35.61], [-7.2, 4.19, 35.55], [-4.27, 4.78, 35.56], [-6.21, -4.57, 33.37], [-6.23, 3.11, 33.37], [-5.24, 5.86, 33.37], [-5.73, 4.48, 31.14], [-5.75, -3.2, 31.15], [-3.84, 2.28, 31.12], [-4.32, -2.94, 28.97], [-7.14, 4.16, 28.9], [-4.35, 4.83, 28.9], [-6.23, -4.57, 26.8], [-6.17, 3.21, 26.5], [-5.3, 5.86, 26.66]], "relaxed_positions_A": [[-7.6, 0.0, 6.93], [-3.8, -2.19, 7.71], [-5.7, -1.1, 8.51], [-3.8, -2.19, 10.05], [-5.7, -1.1, 10.81], [-7.61, -0.0, 11.6], [-5.7, -1.1, 13.13], [-7.61, 0.0, 13.91], [-3.8, -2.2, 14.69], [-7.61, 0.0, 16.24], [-3.8, -2.2, 17.02], [-5.7, -1.1, 17.79], [-3.81, -2.17, 19.32], [-5.65, -1.07, 20.17], [-7.63, -0.01, 20.84], [-5.61, -0.86, 22.63], [-5.64, -3.1, 23.48], [-2.67, -1.7, 24.71], [-7.6, -6.58, 6.93], [-5.7, 1.1, 7.71], [-7.6, 2.2, 8.51], [-5.7, 1.1, 10.05], [-7.61, 2.2, 10.81], [-1.9, 9.88, 11.6], [-7.61, 2.2, 13.13], [-7.61, -6.59, 13.91], [-5.7, 1.1, 14.69], [-7.61, -6.59, 16.24], [-5.7, 1.1, 17.02], [-7.61, 2.2, 17.79], [-5.74, 1.13, 19.36], [-7.58, 2.24, 20.15], [-9.48, 3.23, 20.92], [-7.47, 2.26, 22.55], [-7.78, -0.08, 23.03], [-6.73, 0.65, 24.8], [-5.7, 3.3, 6.93], [-1.9, 1.1, 7.71], [-3.8, 2.2, 8.51], [-1.9, 1.1, 10.05], [-3.8, 2.2, 10.81], [-5.71, 3.29, 11.6], [-3.8, 2.2, 13.13], [-5.7, 3.29, 13.91], [-1.9, 1.1, 14.69], [-5.7, 3.29, 16.24], [-1.9, 1.1, 17.02], [-3.8, 2.2, 17.79], [-1.89, 1.09, 19.34], [-3.86, 2.23, 20.14], [-5.72, 3.42, 20.96], [-3.89, 2.32, 22.53], [-3.77, 0.18, 23.44], [-1.73, 1.14, 23.83], [-5.7, -3.29, 6.93], [-3.8, 4.39, 7.71], [-5.7, 5.49, 8.51], [-3.8, 4.39, 10.05], [-5.7, 5.49, 10.81], [-5.71, -3.29, 11.6], [-5.7, 5.49, 13.13], [-5.7, -3.29, 13.91], [-3.8, 4.39, 14.69], [-5.7, -3.29, 16.24], [-3.8, 4.39, 17.02], [-5.7, 5.49, 17.79], [-3.81, 4.39, 19.33], [-5.72, 5.51, 20.12], [-5.47, -3.17, 21.14], [-5.63, 5.47, 23.03], [-5.68, 3.21, 23.64], [-3.26, 3.97, 24.59], [-1.9, 3.3, 6.93], [-7.6, 4.39, 7.71], [-7.6, -4.39, 8.51], [-7.61, 4.39, 10.05], [-7.61, -4.39, 10.81], [-1.9, 3.29, 11.6], [-7.61, -4.39, 13.13], [-1.9, 3.29, 13.91], [-7.61, 4.39, 14.69], [-1.9, 3.29, 16.24], [-7.61, 4.39, 17.02], [-7.61, -4.39, 17.79], [-7.62, 4.45, 19.36], [-7.58, -4.4, 20.1], [-1.9, 3.25, 20.82], [-7.4, -4.43, 22.33], [-9.47, 3.27, 23.21], [-6.36, -5.07, 24.61], [-3.8, 6.59, 6.93], [-7.6, -2.19, 7.71], [-1.9, 5.49, 8.51], [-7.61, -2.19, 10.05], [-1.9, 5.49, 10.81], [-3.8, 6.59, 11.6], [-1.9, 5.49, 13.13], [-3.8, 6.59, 13.91], [-7.61, -2.2, 14.69], [-3.8, 6.59, 16.24], [-7.61, -2.2, 17.02], [-1.9, 5.49, 17.79], [-7.53, -2.22, 19.4], [-1.93, 5.48, 20.06], [-3.9, 6.58, 20.89], [-2.12, 5.37, 22.37], [-1.77, 3.19, 23.05], [-7.69, -2.17, 23.76], [-3.8, 0.0, 6.93], [-1.9, 7.69, 7.71], [-1.9, -1.1, 8.51], [-1.9, 7.69, 10.05], [-1.9, -1.1, 10.81], [-3.8, -0.0, 11.6], [-1.9, -1.1, 13.13], [-3.8, 0.0, 13.91], [-1.9, 7.69, 14.69], [-3.8, 0.0, 16.24], [-1.9, 7.69, 17.02], [-1.9, -1.1, 17.79], [-1.92, 7.68, 19.36], [-1.94, -1.06, 20.11], [-3.84, 0.1, 20.91], [-2.07, -1.07, 22.37], [-3.8, 6.67, 23.16], [-1.93, 7.68, 23.7], [-4.78, -0.51, 37.54], [-6.76, 1.62, 37.79], [-4.71, 7.25, 37.79], [-5.25, 1.97, 35.53], [-6.24, -0.8, 35.48], [-3.32, -0.21, 35.48], [-7.16, 0.32, 33.29], [-5.27, -1.88, 33.29], [-4.28, 0.87, 33.29], [-4.77, -0.5, 31.05], [-6.67, 1.71, 30.99], [-4.76, 7.18, 31.02], [-5.23, 1.96, 28.64], [-6.17, -0.85, 28.78], [-3.38, -0.19, 28.74], [-7.19, 0.27, 26.7], [-5.44, -2.07, 26.26], [-3.98, 0.95, 26.2], [-1.93, 7.73, 37.54], [-2.0, -0.03, 37.79], [-7.56, -0.98, 37.79], [-0.5, 0.32, 35.53], [-3.39, 7.44, 35.48], [-8.07, 1.44, 35.48], [-2.4, -1.32, 33.29], [-2.42, 6.36, 33.29], [-9.04, 2.52, 33.29], [-1.92, 7.74, 31.05], [-1.99, 0.07, 31.04], [-7.57, -1.05, 31.05], [-0.5, 0.3, 28.9], [-3.33, 7.38, 28.81], [-8.1, 1.5, 28.79], [-2.35, -1.35, 26.67], [-2.2, 6.38, 26.53], [-9.21, 2.4, 26.49], [-0.98, 2.79, 37.54], [-2.95, 4.91, 37.79], [-8.51, 3.96, 37.79], [-1.45, 5.26, 35.53], [-2.44, 2.5, 35.48], [-7.12, -3.5, 35.48], [-3.35, 3.62, 33.29], [-1.47, 1.42, 33.29], [-8.09, -2.42, 33.29], [-0.99, 2.8, 31.06], [-2.93, 5.0, 31.07], [-8.54, 3.88, 31.05], [-1.46, 5.26, 28.93], [-2.39, 2.47, 28.79], [-7.18, -3.48, 28.8], [-3.29, 3.69, 26.62], [-1.43, 1.4, 26.57], [-8.11, -2.35, 26.55], [-5.73, 4.43, 37.54], [-5.8, -3.32, 37.79], [-3.76, 2.31, 37.79], [-4.3, -2.97, 35.53], [-7.19, 4.14, 35.48], [-4.27, 4.73, 35.48], [-6.2, -4.62, 33.29], [-6.23, 3.06, 33.29], [-5.23, 5.82, 33.29], [-5.74, 4.45, 31.04], [-5.76, -3.23, 31.04], [-3.83, 2.22, 31.0], [-4.34, -2.97, 28.8], [-7.16, 4.11, 28.79], [-4.3, 4.78, 28.79], [-6.25, -4.69, 26.64], [-6.11, 3.21, 26.32], [-5.39, 5.72, 26.55]], "largest_force_eV_per_A": 0.044}, "notes_on_the_results": {"warnings": ["The Fermi level has reached r²SCAN's own conduction band, whose carriers hold it back, so the barriers are less sure. The edges are read just behind the relaxed atoms.", "The joined cell has rearranged, moving an atom of F in CdF₂ by 1.4 Å, and another search could end elsewhere."]}, "run_times": ["structure search with the learned potential PET-MAD and D3 (198 atoms): 781 s on 16 vCPUs (AMD EPYC).", "r²SCAN+rVV10 potentials and edges of a bulk crystal in our DFT code (3 atoms): 8 s on 16 vCPUs (AMD EPYC).", "HSE06 band edges of a bulk crystal in our DFT code (3 atoms): 5 s on 16 vCPUs (AMD EPYC).", "r²SCAN+rVV10 relaxation of a slab in our DFT code, 4 runs (72 to 198 atoms): 145 to 1,183 s each on 16 vCPUs (Intel Xeon).", "r²SCAN+rVV10 single point of a slab in our DFT code (198 atoms): 538 s on 60 vCPUs (Intel Xeon).", "r²SCAN+rVV10 single point of a slab in our DFT code, 2 runs (72 to 126 atoms): 143 to 227 s each on 16 vCPUs (Intel Xeon)."]}